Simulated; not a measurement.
{"material": "Fd-3m Si(110) on Fd-3m Bi₂Sn₂O₇(110)", "family": "junctions of semiconductors and insulators", "design": {"substrate": "Bi2Sn2O7", "film": "Si", "fit": 1}, "method": "One abrupt interface between two stoichiometric slabs in vacuum, at 0 K, with the film strained to the substrate. Indices are on the axes of each space group's standard setting. Each crystal was relaxed beforehand in r²SCAN+rVV10 in VASP. The learned potential PET-MAD ranked its faces and endings, and with D3 chose the arrangement, and but for magnetic metals and some other magnets set the film's thinning and inner displacements and each slab's far face, which DFT holds as they are. r²SCAN+rVV10 in our DFT code (PAW, 480 eV, dipole correction) relaxed up to 6 Å on each side of the interface, and the same atoms of each slab alone, for up to three pairs of endings. The values are those of the pair with the highest work of separation less the cost of its two cuts, which is the potential's less what the bare slabs gain in DFT. Band edges are those of the unstrained bulk crystals in HSE06, plus any spin–orbit shift, lined up by the atoms' potentials in each slab's middle, and followed to the interface along any field there. The spin–orbit shifts of Bi₂Sn₂O₇ are HSE06's own, on that build. They're how far the whole zone's edges move, against the mean potential, when the coupling is turned on.", "check_against_measurements": {"summary": "The valence offsets were compared with published measurements on 103 pairs, whatever face was measured, and the conduction offsets on 40, many of them derived from measured gaps. They were 0.91 and 0.93 eV off (root mean square). Half of the valence offsets were within 0.38 eV, but 19 missed by over 1 eV, and the worst by 3.9 eV. Sorted afterwards, those with a face that is said to be made neutral by a partly filled plane, or with a warning of a field, did no better than predicting no change, and those with a gap of over 6 eV were about 1.2 eV off. The work and the dipole are unchecked. About a fifth of the library was added after this comparison: most of its magnets, ordered alloys and semimetals, every crystal of over 24 atoms, and those with Pr, Nd or a noble gas.", "properties": {"valence offset": {"bar": "missed, with a mean error in a change of 0.92 eV, against a bar of 0.35 and 1.76 for predicting no change", "least_change_taken_as_resolved": "0.95 eV"}, "conduction offset": {"bar": "missed, with a mean error in a change of 0.70 eV, against a bar of 0.35 and 1.42 for predicting no change", "least_change_taken_as_resolved": "0.95 eV"}}}, "known_limit": "Our DFT code often warns that a k-mesh, which is shifted off Γ, lacks the crystal's symmetry. For 107 bulk crystals with that warning, the HSE06 gaps were within 0.1 eV of VASP's. Its effect on the slabs is untested.", "warnings": ["Nothing tests how far the two crystals would react in time, or whether this interface could be grown. Other faces, endings or oxygen contents can give very different values."], "caution": "Some of these results are doubtful; see the notes after them.", "substrate": {"formula": "Bi2Sn2O7", "space_group": "Fd-3m", "lattice_lengths_A": [10.61, 10.61, 10.61], "face": "(110)", "cells_in_the_ending": 1, "outer_planes_before_relaxing": "O₂, BiSn at 0.3 Å, O₂ at 0.7 Å, Bi₂Sn₂O₆ at 2.2 Å (the cut goes through a plane of O₄, and leaves it partly filled, with O₂)", "on_the_relaxed_bare_face": "each element's outermost atom lies at a depth of 0.0 Å for O, 0.4 Å for Bi and 0.6 Å for Sn", "hse06_gap_eV": 3.37, "r2scan_rvv10_gap_without_spin_orbit_coupling_eV": 3.09, "spin_orbit_coupling_included": true, "bare_ionisation_energy_eV": 7.22, "bare_electron_affinity_eV": 3.85}, "film": {"formula": "Si", "space_group": "Fd-3m", "lattice_lengths_A": [5.431, 5.431, 5.431], "face": "(110)", "cells_in_the_ending": 1, "outer_planes_before_relaxing": "Si₂, Si₂ at 1.9 Å", "note": "The lattice lengths are the unstrained crystal's, and the bare levels the strained film's.", "hse06_gap_eV": 1.12, "r2scan_rvv10_gap_without_spin_orbit_coupling_eV": 0.72, "spin_orbit_coupling_included": false, "bare_ionisation_energy_eV": 5.22, "bare_electron_affinity_eV": 4.11}, "fit": "4 cells of Si(110) on 1 of Bi₂Sn₂O₇(110), with [1-10] along [1-10], in 79.6 Å² and 214 atoms; the film is strained by −2.3% and −2.3% in the plane and +1.5% along its normal", "values": {"valence_offset_eV": 2.13, "conduction_offset_eV": -0.13, "work_of_separation_J_per_m2": 1.6, "shortest_distance_across_A": 1.64, "interface_dipole_eV": 0.13, "alignment": "between types I and II, as the two conduction edges are nearly level"}, "standard_errors": {}, "definitions": {"valence_offset_eV": "The film's valence edge less the substrate's.", "conduction_offset_eV": "The film's conduction edge less the substrate's.", "work_of_separation_J_per_m2": "The energy to part the interface into two relaxed slabs, with the film still strained.", "shortest_distance_across_A": "The shortest distance between an atom of the substrate and one of the film.", "interface_dipole_eV": "How far joining raises the film's levels against the substrate's, from where a common vacuum level puts them."}, "search": ["the learned potential PET-MAD, with D3's dispersion, relaxed 32 placings, and has a work of separation of 1.54 J/m² for this one", "Bi₂Sn₂O₇ ends, before relaxing and in one cell of its face, in O₂, BiSn at 0.3 Å, O₂ at 0.7 Å, Bi₂Sn₂O₆ at 2.2 Å (the cut goes through a plane of O₄, and leaves it partly filled, with O₂)", "Si ends, before relaxing and in one cell of its face, in Si₂, Si₂ at 1.9 Å", "the far face of Si, away from the interface, is capped with hydrogen, which the count of atoms includes"], "other_endings": [], "bonding": "shortest distance across 1.64 Å (Si–O, the film's atom first); contacts within 1.17 times their covalent radii and 0.7 Å of both atoms' shortest: Si–O 2.5 per nm² at 1.64–1.65 Å, Si–Sn 1.3 per nm² at 2.64 Å, Si–Bi 1.3 per nm² at 2.72 Å", "structure": {"cell_A": [[7.503, 0.0, 0.0], [0.0, 10.61, 0.0], [0.0, 0.0, 57.6]], "symbols": "O O Bi Sn O O Bi Bi Sn Sn O O O O O O O O O O Bi Bi Sn Sn O O O O Bi Bi Sn Sn O O O O O O O O O O Bi Bi Sn Sn O O O O Bi Bi Sn Sn O O O O O O O O O O Bi Bi Sn Sn O O O O Bi Bi Sn Sn O O O O O O O O O O Bi Bi Sn Sn O O O O Bi Bi Sn Sn O O O O O O O O Bi Sn O O Si Si Si Si Si Si Si Si Si Si Si Si Si Si Si Si Si Si Si Si Si Si Si Si H H Si Si Si Si Si Si Si Si Si Si Si Si Si Si Si Si Si Si Si Si Si Si Si Si H H Si Si Si Si Si Si Si Si Si Si Si Si Si Si Si Si Si Si Si Si Si Si Si Si H H Si Si Si Si Si Si Si Si Si Si Si Si Si Si Si Si Si Si Si Si Si Si Si Si H H", "substrate_atoms": 110, "positions_from_the_learned_potential_A": [[5.67, 8.4, 6.84], [1.16, 7.92, 6.77], [3.98, 9.72, 7.16], [7.35, 9.35, 7.33], [1.33, 0.12, 7.52], [5.92, 0.25, 7.59], [1.62, 6.99, 8.6], [5.4, 6.33, 9.27], [1.73, 1.24, 9.13], [5.66, 1.37, 9.24], [3.43, 8.52, 8.83], [7.38, 5.56, 9.19], [7.47, 2.26, 9.15], [3.71, 0.93, 8.72], [0.13, 8.5, 9.16], [4.08, 4.67, 9.05], [1.6, 10.59, 10.7], [2.17, 2.69, 10.52], [5.25, 2.57, 10.77], [5.96, 10.57, 10.63], [0.25, 4.08, 10.86], [3.64, 9.12, 11.06], [7.49, 9.26, 11.04], [3.76, 3.96, 10.93], [5.96, 7.95, 11.35], [5.23, 5.38, 11.31], [2.2, 5.23, 11.38], [1.6, 8.02, 11.39], [5.63, 1.33, 12.87], [1.88, 1.33, 12.87], [5.63, 6.63, 12.87], [1.88, 6.63, 12.87], [0.0, 2.65, 12.87], [3.75, 0.0, 12.87], [3.75, 7.49, 12.87], [0.0, 5.77, 12.87], [3.75, 3.12, 12.87], [0.0, 10.15, 12.87], [5.3, 5.31, 14.42], [5.95, 7.96, 14.42], [1.55, 7.96, 14.42], [2.2, 5.31, 14.42], [3.75, 9.28, 14.75], [0.0, 3.98, 14.75], [3.75, 3.98, 14.75], [0.0, 9.28, 14.75], [2.2, 2.65, 15.07], [1.55, 0.0, 15.07], [5.95, 0.0, 15.07], [5.3, 2.65, 15.07], [1.88, 6.63, 16.62], [5.63, 6.63, 16.62], [1.88, 1.33, 16.62], [5.63, 1.33, 16.62], [3.75, 7.96, 16.62], [0.0, 5.31, 16.62], [0.0, 2.19, 16.62], [3.75, 0.46, 16.62], [0.0, 8.42, 16.62], [3.75, 4.84, 16.62], [1.55, 0.0, 18.17], [2.2, 2.65, 18.17], [5.3, 2.65, 18.17], [5.95, 0.0, 18.17], [0.0, 3.98, 18.5], [3.75, 9.28, 18.5], [0.0, 9.28, 18.5], [3.75, 3.98, 18.5], [5.95, 7.96, 18.83], [5.3, 5.31, 18.83], [2.2, 5.31, 18.83], [1.55, 7.96, 18.83], [5.46, 1.51, 20.4], [1.71, 1.14, 20.24], [5.64, 6.61, 20.37], [1.86, 6.63, 20.34], [7.36, 2.62, 20.36], [3.55, 10.47, 20.42], [3.77, 7.47, 20.5], [7.5, 5.78, 20.4], [3.9, 3.22, 20.41], [0.11, 10.11, 20.39], [5.3, 5.43, 22.05], [6.1, 7.87, 22.02], [1.53, 8.06, 21.8], [2.23, 5.22, 21.74], [3.47, 8.97, 22.22], [0.29, 4.16, 22.28], [3.78, 4.05, 22.31], [7.5, 9.33, 22.32], [2.16, 2.74, 22.56], [1.6, 10.59, 22.6], [6.0, 0.06, 22.52], [5.25, 2.66, 22.55], [2.35, 6.08, 24.92], [5.95, 6.75, 23.93], [1.78, 1.41, 23.99], [5.73, 1.38, 23.97], [3.59, 7.52, 23.96], [0.43, 5.7, 23.87], [7.5, 2.32, 24.2], [3.73, 1.14, 24.53], [7.32, 8.62, 24.3], [3.59, 4.56, 24.26], [1.56, 0.1, 25.49], [5.86, 0.17, 25.55], [3.72, 9.95, 25.9], [7.45, 9.58, 26.12], [5.85, 8.37, 26.82], [1.53, 8.39, 26.87], [1.8, 3.45, 49.64], [3.68, 4.8, 49.64], [3.67, 0.79, 47.7], [1.8, 2.15, 47.7], [1.8, 3.44, 45.76], [3.68, 4.8, 45.76], [3.67, 0.79, 43.82], [1.8, 2.14, 43.82], [1.8, 3.44, 41.87], [3.67, 4.8, 41.87], [3.67, 0.79, 39.92], [1.8, 2.14, 39.92], [1.8, 3.44, 37.97], [3.67, 4.8, 37.97], [3.67, 0.79, 36.02], [1.8, 2.14, 36.02], [1.8, 3.44, 34.08], [3.67, 4.8, 34.08], [3.68, 0.76, 32.1], [1.81, 2.14, 32.14], [1.8, 3.49, 30.22], [3.68, 4.86, 30.1], [3.68, 0.8, 28.2], [1.76, 1.99, 28.49], [1.81, 2.54, 50.83], [3.68, 5.71, 50.83], [1.8, 8.76, 49.64], [3.68, 10.1, 49.64], [3.67, 6.1, 47.7], [1.8, 7.46, 47.7], [1.8, 8.75, 45.76], [3.68, 10.1, 45.76], [3.67, 6.09, 43.82], [1.8, 7.45, 43.82], [1.8, 8.74, 41.87], [3.67, 10.1, 41.87], [3.67, 6.09, 39.92], [1.8, 7.45, 39.92], [1.8, 8.74, 37.97], [3.67, 10.1, 37.97], [3.67, 6.09, 36.02], [1.8, 7.45, 36.02], [1.8, 8.74, 34.08], [3.67, 10.1, 34.08], [3.68, 6.08, 32.12], [1.8, 7.44, 32.13], [1.78, 8.7, 30.16], [3.68, 10.05, 30.15], [3.66, 6.23, 28.2], [1.63, 7.38, 28.16], [1.81, 7.84, 50.83], [3.68, 0.41, 50.83], [5.55, 3.45, 49.64], [7.43, 4.8, 49.64], [7.43, 0.79, 47.7], [5.55, 2.15, 47.7], [5.55, 3.44, 45.76], [7.43, 4.8, 45.76], [7.42, 0.79, 43.82], [5.55, 2.14, 43.82], [5.55, 3.44, 41.87], [7.42, 4.8, 41.87], [7.42, 0.79, 39.92], [5.55, 2.14, 39.92], [5.55, 3.44, 37.97], [7.42, 4.8, 37.97], [7.42, 0.79, 36.02], [5.55, 2.14, 36.02], [5.55, 3.44, 34.08], [7.42, 4.8, 34.08], [7.42, 0.8, 32.13], [5.53, 2.15, 32.14], [5.56, 3.5, 30.22], [7.43, 4.85, 30.17], [7.44, 0.64, 28.2], [5.61, 1.97, 28.51], [5.56, 2.54, 50.83], [7.43, 5.71, 50.83], [5.55, 8.76, 49.64], [7.43, 10.1, 49.64], [7.43, 6.1, 47.7], [5.55, 7.46, 47.7], [5.55, 8.75, 45.76], [7.43, 10.1, 45.76], [7.42, 6.09, 43.82], [5.55, 7.45, 43.82], [5.55, 8.74, 41.87], [7.42, 10.1, 41.87], [7.42, 6.09, 39.92], [5.55, 7.45, 39.92], [5.55, 8.74, 37.97], [7.42, 10.1, 37.97], [7.42, 6.09, 36.02], [5.55, 7.45, 36.02], [5.55, 8.74, 34.08], [7.42, 10.1, 34.08], [7.42, 6.1, 32.14], [5.55, 7.45, 32.12], [5.56, 8.68, 30.12], [7.42, 10.07, 30.22], [7.44, 5.8, 28.07], [5.71, 7.35, 28.1], [5.56, 7.84, 50.83], [7.43, 0.41, 50.83]], "relaxed_positions_A": [[5.67, 8.4, 6.84], [1.16, 7.92, 6.77], [3.98, 9.72, 7.16], [7.35, 9.35, 7.33], [1.33, 0.12, 7.52], [5.92, 0.25, 7.59], [1.62, 6.99, 8.6], [5.4, 6.33, 9.27], [1.73, 1.24, 9.13], [5.66, 1.37, 9.24], [3.43, 8.52, 8.83], [7.38, 5.56, 9.19], [7.47, 2.26, 9.15], [3.71, 0.93, 8.72], [0.13, 8.5, 9.16], [4.08, 4.67, 9.05], [1.6, 10.59, 10.7], [2.17, 2.69, 10.52], [5.25, 2.57, 10.77], [5.96, 10.57, 10.63], [0.25, 4.08, 10.86], [3.64, 9.12, 11.06], [7.49, 9.26, 11.04], [3.76, 3.96, 10.93], [5.96, 7.95, 11.35], [5.23, 5.38, 11.31], [2.2, 5.23, 11.38], [1.6, 8.02, 11.39], [5.63, 1.33, 12.87], [1.88, 1.33, 12.87], [5.63, 6.63, 12.87], [1.88, 6.63, 12.87], [0.0, 2.65, 12.87], [3.75, 0.0, 12.87], [3.75, 7.49, 12.87], [0.0, 5.77, 12.87], [3.75, 3.12, 12.87], [0.0, 10.15, 12.87], [5.3, 5.31, 14.42], [5.95, 7.96, 14.42], [1.55, 7.96, 14.42], [2.2, 5.31, 14.42], [3.75, 9.28, 14.75], [0.0, 3.98, 14.75], [3.75, 3.98, 14.75], [0.0, 9.28, 14.75], [2.2, 2.65, 15.07], [1.55, 0.0, 15.07], [5.95, 0.0, 15.07], [5.3, 2.65, 15.07], [1.88, 6.63, 16.62], [5.63, 6.63, 16.62], [1.88, 1.33, 16.62], [5.63, 1.33, 16.62], [3.75, 7.96, 16.62], [0.0, 5.31, 16.62], [0.0, 2.19, 16.62], [3.75, 0.46, 16.62], [0.0, 8.42, 16.62], [3.75, 4.84, 16.62], [1.55, 0.0, 18.17], [2.2, 2.65, 18.17], [5.3, 2.65, 18.17], [5.95, 0.0, 18.17], [0.0, 3.98, 18.5], [3.75, 9.28, 18.5], [0.0, 9.28, 18.5], [3.75, 3.98, 18.5], [5.95, 7.96, 18.83], [5.3, 5.31, 18.83], [2.2, 5.31, 18.83], [1.55, 7.96, 18.83], [5.48, 1.51, 20.43], [1.73, 1.14, 20.31], [5.64, 6.61, 20.38], [1.86, 6.63, 20.34], [7.38, 2.65, 20.37], [3.57, 10.46, 20.42], [3.77, 7.49, 20.48], [7.5, 5.78, 20.37], [3.9, 3.21, 20.39], [0.09, 10.12, 20.38], [5.3, 5.41, 22.04], [6.1, 7.88, 22.01], [1.52, 8.07, 21.79], [2.22, 5.21, 21.72], [3.46, 8.94, 22.25], [0.28, 4.14, 22.27], [3.78, 4.05, 22.29], [7.5, 9.36, 22.31], [2.15, 2.72, 22.5], [1.58, 10.64, 22.57], [6.0, 0.08, 22.51], [5.26, 2.67, 22.53], [2.33, 6.03, 24.92], [6.0, 6.81, 23.96], [1.8, 1.45, 24.01], [5.73, 1.41, 23.97], [3.56, 7.38, 23.85], [0.45, 5.75, 23.83], [7.51, 2.35, 24.16], [3.75, 1.19, 24.53], [7.31, 8.64, 24.27], [3.51, 4.47, 24.24], [1.58, 0.05, 25.4], [5.89, 0.2, 25.53], [3.74, 9.95, 25.87], [7.47, 9.59, 26.13], [5.87, 8.29, 26.7], [1.55, 8.31, 26.75], [1.83, 3.36, 49.55], [3.71, 4.71, 49.55], [3.71, 0.7, 47.61], [1.83, 2.06, 47.61], [1.83, 3.35, 45.67], [3.71, 4.7, 45.67], [3.7, 0.69, 43.73], [1.83, 2.05, 43.73], [1.83, 3.35, 41.78], [3.7, 4.7, 41.78], [3.7, 0.69, 39.83], [1.83, 2.05, 39.83], [1.83, 3.35, 37.88], [3.7, 4.7, 37.88], [3.7, 0.69, 35.93], [1.83, 2.05, 35.93], [1.83, 3.35, 33.98], [3.7, 4.7, 33.98], [3.69, 0.67, 32.02], [1.84, 2.08, 32.0], [1.82, 3.31, 30.0], [3.67, 4.73, 30.07], [3.54, 0.82, 28.15], [1.79, 2.35, 27.86], [1.84, 2.45, 50.73], [3.71, 5.62, 50.73], [1.83, 8.66, 49.55], [3.71, 10.01, 49.55], [3.71, 6.0, 47.61], [1.83, 7.36, 47.61], [1.83, 8.65, 45.67], [3.71, 10.01, 45.67], [3.7, 6.0, 43.73], [1.83, 7.36, 43.73], [1.83, 8.65, 41.78], [3.7, 10.01, 41.78], [3.7, 6.0, 39.83], [1.83, 7.36, 39.83], [1.83, 8.65, 37.88], [3.7, 10.01, 37.88], [3.7, 6.0, 35.93], [1.83, 7.36, 35.93], [1.83, 8.65, 33.98], [3.7, 10.01, 33.98], [3.71, 6.0, 32.05], [1.83, 7.35, 32.04], [1.84, 8.6, 30.06], [3.71, 10.01, 30.04], [3.69, 6.33, 28.35], [1.61, 7.31, 28.05], [1.84, 7.75, 50.73], [3.71, 0.31, 50.73], [5.58, 3.36, 49.55], [7.46, 4.71, 49.55], [7.46, 0.7, 47.61], [5.58, 2.06, 47.61], [5.58, 3.35, 45.67], [7.46, 4.7, 45.67], [7.45, 0.69, 43.73], [5.58, 2.05, 43.73], [5.58, 3.35, 41.78], [7.46, 4.7, 41.78], [7.45, 0.69, 39.83], [5.58, 2.05, 39.83], [5.58, 3.35, 37.88], [7.46, 4.7, 37.88], [7.45, 0.69, 35.93], [5.58, 2.05, 35.93], [5.58, 3.35, 33.98], [7.46, 4.7, 33.98], [7.46, 0.7, 32.04], [5.56, 2.04, 32.04], [5.6, 3.4, 30.09], [7.5, 4.74, 30.05], [7.63, 0.68, 28.14], [5.61, 1.7, 28.52], [5.59, 2.45, 50.73], [7.46, 5.62, 50.73], [5.58, 8.66, 49.55], [7.46, 10.01, 49.55], [7.46, 6.0, 47.61], [5.58, 7.36, 47.61], [5.58, 8.65, 45.67], [7.46, 10.01, 45.67], [7.45, 6.0, 43.73], [5.58, 7.36, 43.73], [5.58, 8.65, 41.78], [7.46, 10.01, 41.78], [7.45, 6.0, 39.83], [5.58, 7.36, 39.83], [5.58, 8.65, 37.88], [7.46, 10.01, 37.88], [7.45, 6.0, 35.93], [5.58, 7.36, 35.93], [5.58, 8.65, 33.98], [7.46, 10.01, 33.98], [7.45, 5.99, 32.02], [5.58, 7.36, 32.02], [5.57, 8.62, 30.03], [7.45, 10.0, 30.1], [7.45, 5.68, 27.91], [5.77, 7.29, 28.01], [5.59, 7.75, 50.73], [7.46, 0.31, 50.73]], "largest_force_eV_per_A": 0.067}, "notes_on_the_results": {"warnings": ["Bi₂Sn₂O₇'s bare levels, and so the dipole, are those of its partly filled plane, and may be far from a real surface's. So may the line-up, where the crystals hardly bond.", "Alone, the slab of Si has states deep in its gap, as a face that isn't fully reconstructed does. Its bare levels, the dipole and the work may therefore be far from a real surface's, and so may the line-up where the crystals hardly bond.", "The comparison with measurements had no search of the whole zone, and took every spin–orbit shift from r²SCAN, so it doesn't test how the edges of Bi₂Sn₂O₇ are found here."]}, "run_times": ["structure search with the learned potential PET-MAD and D3 (214 atoms): 956 s on 16 vCPUs (AMD EPYC).", "r²SCAN+rVV10 potentials and edges of a bulk crystal in our DFT code, 2 runs (2 to 22 atoms): 5 to 18 s each on 16 vCPUs (AMD EPYC, Intel Xeon).", "HSE06 band edges of a bulk crystal in our DFT code (22 atoms): 12 s on 60 vCPUs (AMD EPYC).", "HSE06 band edges of a bulk crystal in our DFT code (2 atoms): 6 s on 16 vCPUs (Intel Xeon).", "r²SCAN+rVV10 relaxation of a slab in our DFT code, 3 runs (104 to 214 atoms): 89 to 919 s each on 16 vCPUs (AMD EPYC, Intel Xeon).", "r²SCAN+rVV10 single point of a slab in our DFT code, 3 runs (104 to 214 atoms): 28 to 158 s each on 16 vCPUs (AMD EPYC).", "HSE06 band edges of Bi₂Sn₂O₇, at listed points and over the zone, in our DFT code (22 atoms): 24 s on 16 vCPUs (AMD EPYC).", "HSE06 band edges of Bi₂Sn₂O₇ over the zone, without and with spin–orbit coupling, each started from r²SCAN, in our DFT code (22 atoms): 488 s on 16 vCPUs (Intel Xeon).", "HSE06 band edges of Si, at listed points and over the zone, in our DFT code (2 atoms): 7 s on 16 vCPUs (AMD EPYC)."]}